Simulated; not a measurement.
{"material": "amorphous Al₆₅Sc₂₂La₁₃ oxide", "family": "silicate, aluminate and oxynitride glasses", "design": {"Al": 65, "Mg": 0, "Sr": 0, "La": 13, "Y": 0, "Sc": 22, "Ta": 0, "Ti": 0, "nitrogen": 0}, "nominal_atomic_percent": {"Al": 26.0, "Sc": 8.8, "La": 5.2, "O": 60.0}, "method": "One small cell of this glass, which a learned potential quenched from the melt. r²SCAN in the DFT code relaxed the atoms without spin, in a cell whose volume the potential had set, and HSE06 was run on the result. A gap lies between a cell's highest filled and lowest empty levels at Γ, so tail and defect states count. The formation energy is from the elements' crystals and O₂ and N₂ molecules, with no correction. The quench is many orders of magnitude faster than any real melt's, and the glass has no hydrogen or pores, so a deposited film may be denser or lighter. This composition may crystallise or unmix when it is really melted.", "check_against_measurements": "None of these values has been checked against measurements.", "atoms_in_the_cell": {"Al": 21, "La": 4, "O": 48, "Sc": 7}, "shows_crystalline_order": false, "formation_energy_ev_per_atom": -3.35, "r2scan_gap_ev": 4.253, "hse06_gap_ev": 5.445, "relaxation": {"converged": true, "steps": 5, "energy_change_ev": -0.065, "largest_force_left_ev_per_angstrom": 0.056}, "structure_from_the_learned_potential": {"cubic_cell_side_angstrom": 9.994, "positions_angstrom": {"Al": [[7.796, 4.254, 1.02], [4.069, 5.702, 7.805], [1.335, 4.484, 9.366], [2.678, 9.061, 4.751], [6.373, 1.847, 5.741], [2.923, 8.639, 8.814], [9.768, 1.938, 8.138], [6.295, 8.716, 1.449], [7.822, 7.002, 6.414], [3.215, 9.655, 1.82], [7.185, 9.332, 4.438], [5.031, 6.876, 4.767], [0.242, 7.387, 9.019], [4.969, 5.046, 2.598], [8.504, 4.552, 7.925], [7.913, 4.841, 4.606], [4.679, 4.132, 9.96], [0.205, 4.426, 2.794], [8.815, 9.658, 0.239], [4.449, 4.146, 5.152], [6.611, 6.482, 9.279]], "La": [[0.984, 5.823, 5.723], [3.038, 2.05, 7.305], [6.018, 1.824, 2.178], [9.767, 8.133, 3.057]], "O": [[7.974, 5.26, 9.505], [3.787, 9.98, 8.059], [8.807, 9.871, 4.986], [0.448, 1.498, 6.567], [2.316, 8.743, 3.037], [1.164, 2.445, 9.108], [9.719, 4.23, 4.735], [3.674, 4.954, 1.212], [6.056, 5.29, 4.242], [7.845, 2.518, 0.713], [7.704, 5.213, 6.515], [7.583, 2.888, 4.9], [1.106, 5.991, 2.989], [2.648, 3.711, 5.328], [7.431, 8.738, 2.81], [9.825, 0.301, 1.524], [5.063, 2.901, 6.216], [0.691, 2.611, 3.193], [8.427, 4.697, 2.622], [5.439, 5.234, 8.79], [1.407, 6.268, 9.764], [1.256, 8.707, 8.322], [8.757, 6.662, 4.788], [4.275, 5.706, 6.037], [0.275, 4.703, 7.881], [0.618, 4.028, 1.032], [7.044, 9.945, 0.358], [2.933, 8.482, 0.555], [4.12, 8.324, 5.382], [9.064, 0.408, 8.647], [6.075, 7.182, 0.75], [1.202, 8.31, 5.397], [2.722, 1.361, 1.866], [9.346, 7.389, 7.375], [6.538, 7.936, 5.386], [3.875, 7.393, 8.069], [4.947, 9.721, 1.979], [9.21, 7.958, 0.321], [2.748, 0.81, 5.023], [5.162, 2.45, 9.656], [4.171, 6.535, 3.203], [3.066, 4.377, 8.578], [6.412, 0.683, 7.109], [6.15, 0.743, 4.373], [6.041, 4.326, 1.375], [4.447, 3.451, 3.435], [8.253, 2.824, 7.947], [6.731, 7.507, 7.852]], "Sc": [[2.666, 2.33, 3.786], [0.874, 1.951, 1.195], [5.269, 8.835, 7.092], [2.627, 6.618, 1.669], [0.033, 9.319, 6.713], [9.463, 2.133, 4.855], [6.872, 1.568, 8.964]]}}, "structure_relaxed_by_dft": {"cubic_cell_side_angstrom": 9.994, "positions_angstrom": {"Al": [[7.804, 4.265, 1.026], [4.079, 5.7, 7.808], [1.327, 4.487, 9.367], [2.676, 9.066, 4.733], [6.381, 1.831, 5.746], [2.914, 8.638, 8.809], [9.761, 1.938, 8.142], [6.289, 8.719, 1.45], [7.817, 7.003, 6.417], [3.21, 9.642, 1.815], [7.169, 9.336, 4.437], [5.03, 6.869, 4.769], [0.229, 7.407, 9.034], [4.971, 5.033, 2.596], [8.497, 4.552, 7.938], [7.919, 4.845, 4.608], [4.689, 4.125, 9.962], [0.209, 4.43, 2.785], [8.806, 9.678, 0.247], [4.47, 4.138, 5.151], [6.609, 6.487, 9.284]], "La": [[0.994, 5.822, 5.738], [3.048, 2.055, 7.302], [6.028, 1.823, 2.143], [9.764, 8.138, 3.041]], "O": [[7.981, 5.278, 9.511], [3.788, 9.968, 8.042], [8.793, 9.88, 4.996], [0.443, 1.489, 6.571], [2.308, 8.723, 3.026], [1.159, 2.435, 9.112], [9.724, 4.233, 4.734], [3.67, 4.946, 1.21], [6.069, 5.276, 4.245], [7.859, 2.53, 0.71], [7.712, 5.216, 6.524], [7.617, 2.87, 4.917], [1.116, 5.987, 2.984], [2.661, 3.705, 5.326], [7.425, 8.743, 2.811], [9.817, 0.307, 1.536], [5.076, 2.894, 6.214], [0.71, 2.622, 3.197], [8.434, 4.697, 2.631], [5.442, 5.233, 8.795], [1.388, 6.272, 9.776], [1.243, 8.725, 8.33], [8.763, 6.666, 4.796], [4.283, 5.694, 6.038], [0.268, 4.702, 7.885], [0.612, 4.016, 1.029], [7.034, 9.972, 0.378], [2.92, 8.47, 0.553], [4.117, 8.324, 5.368], [9.039, 0.425, 8.656], [6.072, 7.193, 0.744], [1.195, 8.331, 5.392], [2.719, 1.352, 1.863], [9.342, 7.407, 7.373], [6.537, 7.932, 5.39], [3.861, 7.388, 8.063], [4.938, 9.708, 1.989], [9.197, 7.98, 0.333], [2.76, 0.819, 4.996], [5.15, 2.438, 9.637], [4.176, 6.52, 3.206], [3.061, 4.381, 8.568], [6.403, 0.667, 7.115], [6.14, 0.748, 4.369], [6.045, 4.312, 1.373], [4.461, 3.445, 3.44], [8.247, 2.826, 7.95], [6.721, 7.508, 7.85]], "Sc": [[2.686, 2.339, 3.772], [0.877, 1.937, 1.194], [5.255, 8.826, 7.087], [2.626, 6.621, 1.665], [0.041, 9.309, 6.712], [9.487, 2.141, 4.865], [6.881, 1.567, 8.954]]}}, "run_times": ["a learned potential's quench at 7 K/ps in LAMMPS, 4 melts to a run, 4 runs (400 atoms): 2,613 to 4,777 s each on 4 vCPUs (AMD EPYC).", "a learned potential's quench of 6 small cells in LAMMPS (80 atoms): 295 s on 4 vCPUs (AMD EPYC).", "r²SCAN relaxation, 6 runs (80 atoms): 22 to 68 s each on 16 vCPUs (Intel Xeon).", "r²SCAN single point, 6 runs (80 atoms): 10 to 18 s each on 16 vCPUs (Intel Xeon).", "HSE06 single point, 6 runs (80 atoms): 17 to 36 s each on 16 vCPUs (Intel Xeon)."]}